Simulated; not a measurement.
{"formula": "YZr4Co5", "space_group": "P4/mmm", "property": "magnetocrystalline anisotropy and orbital moments", "method": {"name": "r²SCAN with spin–orbit coupling, in the projected form, by second variation, summed by tetrahedra", "program": "dft", "known_error": "On 20 ferromagnetic metals in our tests, given their measured structures and orders, it had the measured easy direction for 16 and the anisotropy constant within a factor of two for 10, but another order can reverse its sign. r²SCAN has no unique form for spins that can tilt. On 60 random magnets with small cells, in the DFT code but with smearing, older PAW data and coarser k-meshes, the spin–orbit part in its multicollinear form, which we trust less, differed from the projected form's by a median of 21%, and had the other sign for 6. In the projected form, second variation came within 10% of self-consistent runs for 56 of the 58 of those that had both."}, "notes": ["The anisotropy is for 0 K, and includes the dipolar energy. We haven't tested the orbital moments against measurements.", "An element's sites are numbered as they come in the structure.", "The remaining notes are on the crystal's structure and ground state.", "r²SCAN can give a metal moments that are too large, or that the real one lacks, and can choose the wrong order."], "structure": {"cell": {"a": 3.238, "c": 16.284}, "sites": [["Y", "1a", 0, 0, 0], ["Zr", "2g", 0, 0, 0.2048], ["Zr", "2g", 0, 0, 0.402], ["Co", "1d", 0.5, 0.5, 0.5], ["Co", "2h", 0.5, 0.5, 0.1165], ["Co", "2h", 0.5, 0.5, 0.3053]], "relaxed_in": "r²SCAN", "starting_structure": "a guess, made by putting other elements into a known structure and scaling its cell"}, "values": {"anisotropy_constant_MJ_per_m3": -0.064, "anisotropy_energy_meV_per_magnetic_atom": -0.014, "easy_plane_at_right_angles_to": "c", "direction_is_clear_of_the_k_point_error": true, "field_that_turns_it_out_of_the_plane_T": 0.53, "spin_magnetisation_T": 0.3, "orbital_moments_μB": {"spins along c": {"Y": -0.008, "Zr1": -0.013, "Zr2": -0.013, "Co1": 0.054, "Co2": 0.05, "Co3": 0.053}, "spins along a": {"Y": -0.008, "Zr1": -0.013, "Zr2": -0.013, "Co1": 0.054, "Co2": 0.052, "Co3": 0.053}}}, "ground_state": {"method": "r²SCAN", "program": "dft", "energy_above_hull_meV_per_atom": 0, "magnetic_order": "ferromagnetic"}, "notes_on_the_results": {"notes": ["Spin–orbit coupling is added to the collinear state by second variation. In r²SCAN the spin moments within atomic spheres are Y −0.19, Zr1 −0.26, Zr2 −0.25, Co1 1.54, Co2 1.41, Co3 1.50 μB.", "The spins lie in the plane at right angles to c. Along c they cost 0.0136 meV per magnetic atom more, so K = −0.064 MJ/m³, to within about 0.031 from the k-points and how they are summed.", "In meV per magnetic atom, the energy along a less that along c is made of −0.0125 from spin–orbit coupling in second variation with smearing, −0.0013 from removing the smearing and +0.0003 from the dipolar fields between the atoms (without a sample's shape). Half the change in each element's spin–orbit energy is Y −0.0019, Zr +0.0010, Co −0.0111. That splits what two elements cause together equally between them, and would add up to the first part if second order were exact.", "Orbital moments are means over a site's atoms, projected on orthogonalised (Löwdin) atomic orbitals, in second variation, and positive where parallel to the atom's spin.", "As a magnet it has no easy axis, and so no magnetic hardness.", "The dipolar part is summed over the spin density of the run without spin–orbit coupling. It leaves out each atom's field on itself, taking an atom to be all the points that lie nearest to it. With touching spheres as the atoms, it would be +0.0004 meV per magnetic atom, in place of +0.0003.", "In its projected form, r²SCAN sees the spin density only along the direction that is being tested, so a tilt of the spins away from that direction has no exchange field.", "The finest k-mesh has 2,304 points. The directions' energies are summed on it by tetrahedra, which have no smearing but converge more slowly with the k-mesh. The density, the spin and orbital moments and the elements' shares have a Gaussian smearing of 0.1 eV. The PAW data and the cutoff, of 561 eV, are the defaults of the DFT code."]}, "run_times": {"this_property": ["r²SCAN single point (10 atoms, 288 k-points, spin-polarised): 29 s on 4 vCPUs (Intel Xeon).", "NumPy and SciPy, dipolar sum over the spin density: 6 s on 4 vCPUs (Intel Xeon).", "r²SCAN single point with force-theorem magnetic anisotropy, continued from the converged state (10 atoms, 288 k-points, 2,304-point k-mesh for the non-self-consistent bands, spin-polarised): 4.1 min on 4 vCPUs (Intel Xeon).", "Together these used 19 vCPU-minutes."]}}